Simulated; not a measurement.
{"material": "R-3 MgTiO₃(10-14) on C2/m HgCdO₂(010)", "family": "junctions of semiconductors and insulators", "design": {"substrate": "HgCdO2", "film": "MgTiO3", "fit": 1}, "method": "One abrupt interface between two stoichiometric slabs in vacuum, at 0 K, with the film strained to the substrate. Indices are on the axes of each space group's standard setting. Each crystal was relaxed beforehand in r²SCAN+rVV10 in VASP. The learned potential PET-MAD ranked its faces and endings, and with D3 chose the arrangement, and but for magnetic metals and some other magnets set the film's thinning and inner displacements and each slab's far face, which DFT holds as they are. r²SCAN+rVV10 in our DFT code (PAW, 480 eV, dipole correction) relaxed up to 6 Å on each side of the interface, and the same atoms of each slab alone, for up to three pairs of endings. The values are those of the pair with the highest work of separation less the cost of its two cuts, which is the potential's less what the bare slabs gain in DFT. Band edges are those of the unstrained bulk crystals in HSE06, plus any spin–orbit shift from r²SCAN in VASP, lined up by the atoms' potentials in each slab's middle, and followed to the interface along any field there.", "check_against_measurements": {"summary": "The valence offsets were compared with published measurements on 103 pairs, whatever face was measured, and the conduction offsets on 40, many of them derived from measured gaps. They were 0.91 and 0.93 eV off (root mean square). Half of the valence offsets were within 0.38 eV, but 19 missed by over 1 eV, and the worst by 3.9 eV. Sorted afterwards, those with a face that is said to be made neutral by a partly filled plane, or with a warning of a field, did no better than predicting no change, and those with a gap of over 6 eV were about 1.2 eV off. The work and the dipole are unchecked. About a fifth of the library was added after this comparison: most of its magnets, ordered alloys and semimetals, every crystal of over 24 atoms, and those with Pr, Nd or a noble gas.", "properties": {"valence offset": {"bar": "missed, with a mean error in a change of 0.92 eV, against a bar of 0.35 and 1.76 for predicting no change", "least_change_taken_as_resolved": "0.95 eV"}, "conduction offset": {"bar": "missed, with a mean error in a change of 0.70 eV, against a bar of 0.35 and 1.42 for predicting no change", "least_change_taken_as_resolved": "0.95 eV"}}}, "known_limit": "Our DFT code often warns that a k-mesh, which is shifted off Γ, lacks the crystal's symmetry. For 107 bulk crystals with that warning, the HSE06 gaps were within 0.1 eV of VASP's. Its effect on the slabs is untested.", "warnings": ["Nothing tests how far the two crystals would react in time, or whether this interface could be grown. Other faces, endings or oxygen contents can give very different values."], "caution": "Some of these results are doubtful; see the notes after them.", "substrate": {"formula": "HgCdO2", "space_group": "C2/m", "lattice_lengths_A": [6.019, 3.463, 6.466], "face": "(010)", "cells_in_the_ending": 1, "outer_planes_before_relaxing": "HgCdO₂, HgCdO₂ at 1.7 Å", "on_the_relaxed_bare_face": "each element's outermost atom lies at a depth of 0.0 Å for Hg, 0.0 Å for O and 0.2 Å for Cd", "hse06_gap_eV": 1.85, "r2scan_rvv10_gap_without_spin_orbit_coupling_eV": 0.79, "spin_orbit_coupling_included": true, "bare_ionisation_energy_eV": 6.02, "bare_electron_affinity_eV": 4.17}, "film": {"formula": "MgTiO3", "space_group": "R-3", "lattice_lengths_A": [5.045, 5.045, 13.805], "face": "(10-14)", "cells_in_the_ending": 1, "outer_planes_before_relaxing": "O, O₂ at 0.7 Å, MgTi at 1.1 Å, MgTi at 1.5 Å (the cut goes through a plane of O₂, and leaves it partly filled, with O)", "on_the_relaxed_bare_face": "each element's outermost atom lies at a depth of 0.0 Å for O, 1.0 Å for Ti and 1.2 Å for Mg", "note": "The lattice lengths are the unstrained crystal's, and the bare levels the strained film's.", "hse06_gap_eV": 5.27, "r2scan_rvv10_gap_without_spin_orbit_coupling_eV": 4.02, "spin_orbit_coupling_included": false, "bare_ionisation_energy_eV": 8.53, "bare_electron_affinity_eV": 3.27}, "fit": "2 cells of MgTiO₃(10-14) on 2 of HgCdO₂(010), with [20-2-1] along [101], in 75.4 Å² and 244 atoms; the film is strained by +5.0% and −4.1% in the plane and −0.1% along its normal", "values": {"valence_offset_eV": -1.07, "conduction_offset_eV": 2.35, "work_of_separation_J_per_m2": 1.0, "shortest_distance_across_A": 2.06, "interface_dipole_eV": 1.45, "alignment": "straddling (type I), with the lower conduction edge in HgCdO₂ and the higher valence edge in HgCdO₂"}, "standard_errors": {}, "definitions": {"valence_offset_eV": "The film's valence edge less the substrate's.", "conduction_offset_eV": "The film's conduction edge less the substrate's.", "work_of_separation_J_per_m2": "The energy to part the interface into two relaxed slabs, with the film still strained.", "shortest_distance_across_A": "The shortest distance between an atom of the substrate and one of the film.", "interface_dipole_eV": "How far joining raises the film's levels against the substrate's, from where a common vacuum level puts them."}, "search": ["the learned potential PET-MAD, with D3's dispersion, relaxed 32 placings, and has a work of separation of 1.08 J/m² for this one", "HgCdO₂ ends, before relaxing and in one cell of its face, in HgCdO₂, HgCdO₂ at 1.7 Å", "MgTiO₃ ends, before relaxing and in one cell of its face, in O, O₂ at 0.7 Å, MgTi at 1.1 Å, MgTi at 1.5 Å (the cut goes through a plane of O₂, and leaves it partly filled, with O)"], "other_endings": [], "bonding": "shortest distance across 2.06 Å (Ti–O, the film's atom first); contacts within 1.17 times their covalent radii and 0.7 Å of both atoms' shortest: Ti–O 2.7 per nm² at 2.06–2.40 Å, Mg–O 2.7 per nm² at 2.13–2.37 Å, O–Cd 4.0 per nm² at 2.29–2.36 Å", "structure": {"cell_A": [[-4.404, 6.261, 0.0], [-7.634, -6.261, 0.0], [0.0, 0.0, 53.76]], "symbols": "Hg Cd O O Hg Cd O O Hg Cd O O Hg Cd O O Hg Cd O O Hg Cd O O Hg Cd O O Hg Cd O O Hg Cd O O Hg Cd O O Hg Cd O O Hg Cd O O Hg Cd O O Hg Cd O O Hg Cd O O Hg Cd O O Hg Cd O O Hg Cd O O Hg Cd O O Hg Cd O O Hg Cd O O Hg Cd O O Hg Cd O O Hg Cd O O Hg Cd O O Hg Cd O O O O O Mg Ti Ti Mg O O O O O O Mg Ti Ti Mg O O O O O O Mg Ti Ti Mg O O O O O O Mg Ti Ti Mg O O O O O O Mg Ti Ti Mg O O O O O O Mg Ti Ti Mg O O O O O O Mg Ti Ti Mg O O O O O O Mg Ti Ti Mg O O O O O O Mg Ti Ti Mg O O O O O O Mg Ti Ti Mg O O O O O O Mg Ti Ti Mg O O O O O O Mg Ti Ti Mg O O O O O O Mg Ti Ti Mg O O O O O O Mg Ti Ti Mg O O O", "substrate_atoms": 104, "positions_from_the_learned_potential_A": [[-6.01, -0.03, 6.55], [-2.2, 3.11, 6.74], [-3.99, 4.29, 6.56], [-8.05, -4.35, 6.59], [-3.01, -0.01, 8.29], [-5.21, 3.11, 8.16], [-8.75, -1.96, 8.3], [-3.28, 1.93, 8.31], [-6.02, -0.01, 9.98], [-2.2, 3.13, 10.0], [-4.2, 4.29, 9.96], [-7.84, -4.3, 9.97], [-3.01, 0.0, 11.69], [-5.21, 3.13, 11.69], [-8.83, -1.98, 11.69], [-3.21, 1.98, 11.69], [-6.02, 0.0, 13.43], [-2.2, 3.13, 13.43], [-4.21, 4.28, 13.43], [-7.83, -4.28, 13.43], [-3.01, 0.0, 15.16], [-5.21, 3.13, 15.16], [-8.83, -1.98, 15.16], [-3.21, 1.98, 15.16], [-6.02, 0.0, 16.89], [-2.2, 3.13, 16.89], [-4.21, 4.28, 16.89], [-7.83, -4.28, 16.89], [-3.01, 0.0, 18.62], [-5.21, 3.13, 18.62], [-8.83, -1.98, 18.62], [-3.21, 1.98, 18.62], [-6.02, 0.0, 20.35], [-9.84, -3.13, 20.35], [-4.21, 4.28, 20.35], [-7.83, -4.28, 20.35], [-3.01, 0.0, 22.08], [-5.21, 3.13, 22.08], [-8.83, -1.98, 22.08], [-3.21, 1.98, 22.08], [-6.0, 0.02, 23.78], [-2.23, 3.15, 23.75], [-4.22, 4.32, 23.89], [-7.84, -4.26, 23.93], [-3.1, -0.01, 25.45], [-5.24, 3.08, 25.65], [-8.7, -1.97, 25.48], [-3.35, 1.95, 25.34], [-6.08, -0.01, 27.0], [-9.71, -3.25, 26.92], [-3.81, 4.15, 27.49], [-1.8, 1.01, 27.63], [-4.4, 6.23, 6.55], [-8.22, 3.11, 6.74], [-5.61, -1.97, 6.56], [-6.43, 1.91, 6.59], [-9.03, -0.01, 8.29], [-6.82, -3.15, 8.16], [-2.73, -1.96, 8.3], [-9.3, 1.93, 8.31], [-4.4, 6.26, 9.98], [-8.22, 3.13, 10.0], [-5.81, -1.97, 9.96], [-6.22, 1.96, 9.97], [-9.03, -0.0, 11.69], [-6.83, -3.13, 11.69], [-2.81, -1.98, 11.69], [-9.22, 1.98, 11.69], [0.0, 0.0, 13.43], [-3.82, -3.13, 13.43], [-5.82, -1.98, 13.43], [-6.22, 1.98, 13.43], [-9.03, -0.0, 15.16], [-6.83, -3.13, 15.16], [-2.81, -1.98, 15.16], [-9.22, 1.98, 15.16], [-12.04, -0.0, 16.89], [-3.82, -3.13, 16.89], [-5.82, -1.98, 16.89], [-6.22, 1.98, 16.89], [-9.03, -0.0, 18.62], [-6.83, -3.13, 18.62], [-2.81, -1.98, 18.62], [-9.22, 1.98, 18.62], [0.0, 0.0, 20.35], [-8.22, 3.13, 20.35], [-5.82, -1.98, 20.35], [-6.22, 1.98, 20.35], [-9.03, 0.0, 22.08], [-6.83, -3.13, 22.08], [-2.81, -1.98, 22.08], [-9.22, 1.98, 22.08], [-7.64, -6.24, 23.91], [-8.2, 3.12, 23.76], [-5.78, -1.95, 23.77], [-6.23, 1.97, 23.83], [-9.05, -0.02, 25.54], [-6.73, -3.04, 25.52], [-2.77, -1.98, 25.46], [-9.32, 1.93, 25.47], [-4.89, 5.8, 27.13], [-3.85, -3.13, 27.06], [-5.79, -1.97, 27.34], [-6.42, 1.93, 27.36], [-4.74, -0.15, 47.21], [-2.52, -1.88, 46.49], [-7.51, -0.88, 46.58], [-5.36, 3.1, 46.05], [-6.99, -3.31, 46.21], [-5.99, -0.31, 45.9], [-8.13, 2.97, 45.61], [-5.46, -2.33, 45.62], [-6.51, 1.58, 45.52], [-4.16, -0.17, 44.69], [-8.82, 1.24, 44.54], [-6.61, -0.51, 43.84], [-7.59, 3.45, 43.75], [-4.9, -1.74, 43.52], [-7.04, 1.28, 43.54], [-6.09, 4.23, 43.02], [-7.69, -2.09, 43.06], [-5.57, 2.11, 42.79], [-5.93, -3.35, 42.74], [-8.13, 1.19, 42.02], [-4.54, -0.62, 41.85], [-6.74, 3.96, 41.11], [-7.11, -1.51, 41.11], [-4.99, 2.68, 40.81], [-6.59, -3.61, 40.82], [-5.64, -0.72, 40.34], [-7.83, 2.37, 40.35], [-5.12, -2.83, 40.04], [-6.08, 1.1, 40.05], [-3.87, -0.59, 39.3], [-8.49, 0.71, 39.15], [-6.28, -0.98, 38.4], [-7.23, 2.95, 38.41], [-4.53, -2.25, 38.1], [-6.72, 0.84, 38.11], [-5.76, 3.73, 37.64], [-7.37, -2.56, 37.65], [-5.25, 1.63, 37.34], [-5.62, -3.84, 37.35], [-7.81, 0.74, 36.6], [-4.21, -1.09, 36.45], [-6.4, 3.48, 35.7], [-6.77, -1.98, 35.71], [-4.65, 2.21, 35.4], [-6.26, -4.09, 35.41], [-5.3, -1.2, 34.93], [-7.49, 1.89, 34.94], [-4.79, -3.31, 34.64], [-5.74, 0.62, 34.64], [-3.54, -1.08, 33.93], [-8.16, 0.23, 33.73], [-5.96, -1.47, 33.01], [-6.92, 2.46, 32.99], [-4.2, -2.74, 32.69], [-6.41, 0.33, 32.7], [-5.44, 3.26, 32.27], [-6.99, -3.11, 32.22], [-4.89, 1.15, 32.05], [-9.67, 1.92, 31.95], [-7.47, 0.25, 31.16], [-3.92, -1.56, 31.07], [-5.97, 3.01, 30.29], [-6.43, -2.5, 30.23], [-4.33, 1.63, 30.2], [-5.94, -4.57, 29.89], [-4.95, -1.61, 29.51], [-7.03, 1.55, 29.51], [-8.79, 2.4, 29.19], [-5.47, 0.15, 29.41], [-3.23, -1.52, 28.59], [-8.56, -3.28, 47.21], [-6.34, -5.01, 46.49], [-3.7, 2.25, 46.58], [-9.18, -0.03, 46.05], [-3.17, -0.18, 46.21], [-2.18, 2.82, 45.9], [-4.31, 6.1, 45.61], [-1.65, 0.8, 45.62], [-10.33, -1.55, 45.52], [-7.97, -3.3, 44.69], [-5.01, 4.37, 44.54], [-2.8, 2.62, 43.84], [-11.41, 0.32, 43.75], [-1.08, 1.4, 43.52], [-3.22, 4.41, 43.54], [-9.91, 1.1, 43.02], [-3.88, 1.04, 43.06], [-9.38, -1.02, 42.79], [-2.12, -0.22, 42.74], [-4.31, 4.32, 42.02], [-8.36, -3.75, 41.85], [-10.55, 0.83, 41.11], [-3.29, 1.62, 41.11], [-8.81, -0.45, 40.81], [-2.77, -0.48, 40.82], [-1.82, 2.41, 40.34], [-4.01, 5.5, 40.35], [-1.31, 0.3, 40.04], [-9.89, -2.03, 40.05], [-7.69, -3.72, 39.3], [-4.67, 3.84, 39.15], [-2.46, 2.15, 38.4], [-11.05, -0.18, 38.41], [-0.71, 0.88, 38.1], [-2.9, 3.97, 38.11], [-9.58, 0.6, 37.64], [-3.55, 0.57, 37.65], [-9.06, -1.5, 37.34], [-1.8, -0.71, 37.35], [-3.99, 3.87, 36.6], [-8.02, -4.22, 36.45], [-10.22, 0.35, 35.7], [-2.95, 1.15, 35.71], [-8.47, -0.92, 35.4], [-2.44, -0.96, 35.41], [-1.48, 1.93, 34.93], [-3.67, 5.02, 34.94], [-0.97, -0.18, 34.64], [-9.56, -2.51, 34.64], [-7.34, -4.22, 33.91], [-4.32, 3.37, 33.76], [-2.13, 1.68, 33.02], [-10.73, -0.67, 32.96], [-0.38, 0.4, 32.65], [-2.56, 3.49, 32.7], [-9.26, 0.15, 32.19], [-3.21, 0.07, 32.28], [-8.69, -2.01, 32.01], [-1.52, -1.22, 32.04], [-3.64, 3.36, 31.19], [-7.68, -4.68, 31.02], [-9.78, -0.18, 30.19], [-2.63, 0.67, 30.33], [-8.16, -1.53, 30.16], [-2.13, -1.39, 30.04], [-1.15, 1.49, 29.47], [-3.33, 4.54, 29.51], [-4.99, 5.62, 29.54], [-9.29, -2.96, 29.24], [-7.02, -4.7, 28.51]], "relaxed_positions_A": [[-6.01, -0.03, 6.55], [-2.2, 3.11, 6.74], [-3.99, 4.29, 6.56], [-8.05, -4.35, 6.59], [-3.01, -0.01, 8.29], [-5.21, 3.11, 8.16], [-8.75, -1.96, 8.3], [-3.28, 1.93, 8.31], [-6.02, -0.01, 9.98], [-2.2, 3.13, 10.0], [-4.2, 4.29, 9.96], [-7.84, -4.3, 9.97], [-3.01, 0.0, 11.69], [-5.21, 3.13, 11.69], [-8.83, -1.98, 11.69], [-3.21, 1.98, 11.69], [-6.02, 0.0, 13.43], [-2.2, 3.13, 13.43], [-4.21, 4.28, 13.43], [-7.83, -4.28, 13.43], [-3.01, 0.0, 15.16], [-5.21, 3.13, 15.16], [-8.83, -1.98, 15.16], [-3.21, 1.98, 15.16], [-6.02, 0.0, 16.89], [-2.2, 3.13, 16.89], [-4.21, 4.28, 16.89], [-7.83, -4.28, 16.89], [-3.01, 0.0, 18.62], [-5.21, 3.13, 18.62], [-8.83, -1.98, 18.62], [-3.21, 1.98, 18.62], [-6.02, 0.0, 20.35], [-9.84, -3.13, 20.35], [-4.21, 4.28, 20.35], [-7.83, -4.28, 20.35], [-3.01, 0.0, 22.08], [-5.21, 3.13, 22.08], [-8.83, -1.98, 22.08], [-3.21, 1.98, 22.08], [-6.0, 0.02, 23.77], [-2.23, 3.15, 23.75], [-4.22, 4.32, 23.86], [-7.83, -4.25, 23.92], [-3.09, -0.0, 25.46], [-5.24, 3.09, 25.63], [-8.7, -1.97, 25.46], [-3.36, 1.96, 25.32], [-6.07, -0.01, 26.99], [-9.69, -3.24, 26.92], [-3.79, 4.16, 27.48], [-1.8, 1.0, 27.58], [-4.4, 6.23, 6.55], [-8.22, 3.11, 6.74], [-5.61, -1.97, 6.56], [-6.43, 1.91, 6.59], [-9.03, -0.01, 8.29], [-6.82, -3.15, 8.16], [-2.73, -1.96, 8.3], [-9.3, 1.93, 8.31], [-4.4, 6.26, 9.98], [-8.22, 3.13, 10.0], [-5.81, -1.97, 9.96], [-6.22, 1.96, 9.97], [-9.03, 0.0, 11.69], [-6.83, -3.13, 11.69], [-2.81, -1.98, 11.69], [-9.22, 1.98, 11.69], [0.0, 0.0, 13.43], [-3.82, -3.13, 13.43], [-5.82, -1.98, 13.43], [-6.22, 1.98, 13.43], [-9.03, 0.0, 15.16], [-6.83, -3.13, 15.16], [-2.81, -1.98, 15.16], [-9.22, 1.98, 15.16], [-12.04, 0.0, 16.89], [-3.82, -3.13, 16.89], [-5.82, -1.98, 16.89], [-6.22, 1.98, 16.89], [-9.03, 0.0, 18.62], [-6.83, -3.13, 18.62], [-2.81, -1.98, 18.62], [-9.22, 1.98, 18.62], [0.0, 0.0, 20.35], [-8.22, 3.13, 20.35], [-5.82, -1.98, 20.35], [-6.22, 1.98, 20.35], [-9.03, 0.0, 22.08], [-6.83, -3.13, 22.08], [-2.81, -1.98, 22.08], [-9.22, 1.98, 22.08], [-7.64, -6.23, 23.9], [-8.2, 3.12, 23.77], [-5.78, -1.95, 23.77], [-6.23, 1.98, 23.81], [-9.05, -0.01, 25.54], [-6.73, -3.05, 25.53], [-2.77, -1.98, 25.44], [-9.31, 1.94, 25.47], [-4.86, 5.82, 27.12], [-3.84, -3.13, 27.06], [-5.8, -1.97, 27.3], [-6.39, 1.94, 27.32], [-4.74, -0.16, 47.21], [-2.52, -1.89, 46.49], [-7.51, -0.89, 46.58], [-5.36, 3.08, 46.05], [-6.99, -3.32, 46.22], [-5.99, -0.32, 45.91], [-8.13, 2.96, 45.62], [-5.46, -2.35, 45.63], [-6.51, 1.57, 45.53], [-4.15, -0.18, 44.69], [-8.82, 1.23, 44.54], [-6.61, -0.52, 43.84], [-7.59, 3.44, 43.75], [-4.9, -1.75, 43.53], [-7.03, 1.26, 43.54], [-6.09, 4.22, 43.03], [-7.69, -2.11, 43.06], [-5.56, 2.1, 42.8], [-5.93, -3.36, 42.75], [-8.13, 1.18, 42.02], [-4.54, -0.63, 41.86], [-6.73, 3.95, 41.11], [-7.1, -1.52, 41.12], [-4.99, 2.67, 40.81], [-6.59, -3.63, 40.82], [-5.63, -0.73, 40.35], [-7.82, 2.36, 40.35], [-5.12, -2.84, 40.05], [-6.08, 1.08, 40.06], [-3.87, -0.6, 39.31], [-8.48, 0.7, 39.15], [-6.27, -0.99, 38.41], [-7.23, 2.94, 38.41], [-4.52, -2.26, 38.11], [-6.71, 0.83, 38.12], [-5.76, 3.72, 37.64], [-7.36, -2.57, 37.65], [-5.25, 1.62, 37.34], [-5.61, -3.85, 37.35], [-7.81, 0.72, 36.6], [-4.2, -1.1, 36.45], [-6.4, 3.47, 35.7], [-6.77, -2.0, 35.71], [-4.65, 2.19, 35.4], [-6.25, -4.1, 35.41], [-5.3, -1.21, 34.94], [-7.49, 1.88, 34.95], [-4.78, -3.32, 34.64], [-5.74, 0.61, 34.65], [-3.54, -1.09, 33.92], [-8.16, 0.22, 33.72], [-5.96, -1.47, 33.0], [-6.92, 2.45, 32.98], [-4.2, -2.75, 32.7], [-6.4, 0.33, 32.71], [-5.44, 3.26, 32.26], [-6.99, -3.11, 32.23], [-4.89, 1.14, 32.03], [-9.67, 1.92, 31.92], [-7.47, 0.23, 31.17], [-3.93, -1.57, 31.06], [-5.98, 3.01, 30.27], [-6.43, -2.51, 30.22], [-4.33, 1.63, 30.19], [-5.93, -4.58, 29.88], [-4.95, -1.61, 29.51], [-7.05, 1.53, 29.56], [-8.79, 2.38, 29.17], [-5.49, 0.15, 29.39], [-3.25, -1.52, 28.58], [-8.55, -3.29, 47.21], [-6.34, -5.02, 46.49], [-3.69, 2.24, 46.58], [-9.18, -0.05, 46.05], [-3.17, -0.19, 46.22], [-2.17, 2.81, 45.91], [-4.31, 6.09, 45.62], [-1.64, 0.78, 45.63], [-10.33, -1.56, 45.53], [-7.97, -3.31, 44.69], [-5.01, 4.36, 44.54], [-2.79, 2.61, 43.84], [-11.4, 0.31, 43.75], [-1.08, 1.38, 43.53], [-3.22, 4.39, 43.54], [-9.91, 1.08, 43.03], [-3.88, 1.02, 43.06], [-9.38, -1.03, 42.8], [-2.11, -0.23, 42.75], [-4.31, 4.31, 42.02], [-8.36, -3.76, 41.86], [-10.55, 0.82, 41.11], [-3.29, 1.61, 41.12], [-8.8, -0.46, 40.81], [-2.77, -0.5, 40.82], [-1.82, 2.4, 40.35], [-4.01, 5.49, 40.35], [-1.3, 0.29, 40.05], [-9.89, -2.05, 40.06], [-7.68, -3.73, 39.31], [-4.67, 3.83, 39.15], [-2.46, 2.14, 38.41], [-11.04, -0.19, 38.41], [-0.71, 0.87, 38.11], [-2.9, 3.96, 38.12], [-9.58, 0.59, 37.64], [-3.55, 0.56, 37.65], [-9.06, -1.51, 37.34], [-1.8, -0.72, 37.35], [-3.99, 3.86, 36.6], [-8.02, -4.24, 36.45], [-10.22, 0.34, 35.7], [-2.95, 1.13, 35.71], [-8.47, -0.94, 35.4], [-2.44, -0.97, 35.41], [-1.48, 1.92, 34.94], [-3.67, 5.01, 34.95], [-0.97, -0.19, 34.64], [-9.56, -2.52, 34.65], [-7.34, -4.23, 33.91], [-4.33, 3.36, 33.75], [-2.13, 1.67, 33.01], [-10.72, -0.68, 32.94], [-0.38, 0.39, 32.67], [-2.56, 3.48, 32.71], [-9.25, 0.14, 32.2], [-3.21, 0.07, 32.29], [-8.69, -2.02, 32.0], [-1.52, -1.22, 32.02], [-3.64, 3.35, 31.19], [-7.69, -4.69, 31.01], [-9.79, -0.19, 30.17], [-2.63, 0.66, 30.31], [-8.17, -1.55, 30.15], [-2.13, -1.4, 30.03], [-1.15, 1.48, 29.48], [-3.33, 4.54, 29.52], [-5.0, 5.61, 29.51], [-9.29, -2.98, 29.23], [-7.03, -4.7, 28.5]], "largest_force_eV_per_A": 0.008}, "notes_on_the_results": {"warnings": ["MgTiO₃'s bare levels, and so the dipole, are those of its partly filled plane, and may be far from a real surface's. So may the line-up, where the crystals hardly bond.", "The joined cell has rearranged, moving an atom of O in HgCdO₂ by 1.9 Å, and another search could end elsewhere."]}, "run_times": ["structure search with the learned potential PET-MAD and D3 (244 atoms): 638 s on 16 vCPUs (AMD EPYC).", "r²SCAN+rVV10 potentials and edges of a bulk crystal in our DFT code, 2 runs (4 to 10 atoms): 4 to 5 s each on 16 vCPUs (AMD EPYC).", "HSE06 band edges of a bulk crystal in our DFT code, 2 runs (4 to 10 atoms): 6 to 7 s each on 16 vCPUs (AMD EPYC).", "r²SCAN+rVV10 relaxation of a slab in our DFT code, 3 runs (104 to 244 atoms): 92 to 1,062 s each on 16 vCPUs (Intel Xeon).", "r²SCAN+rVV10 single point of a slab in our DFT code, 3 runs (104 to 244 atoms): 79 to 273 s each on 16 vCPUs (AMD EPYC, Intel Xeon)."]}